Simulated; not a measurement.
{"formula": "Zn4OF6", "space_group": "P6_3mc", "property": "Bader charges", "method": {"name": "r²SCAN, with Bader's analysis of the density", "program": "our DFT code", "known_error": "In our tests on over 100 crystals, our DFT code's and VASP's mean charges of an element differed by 0.01 e in the median, and by about 0.3 e at most, in perchlorates, where our DFT code's match a calculation with all the electrons."}, "notes": ["A Bader charge is not an oxidation state: in a salt it's usually smaller, and in an alloy it also counts how the atoms share the space.", "Our own script averages the atoms' charges, and gives any maximum of the density on a bond between two like atoms of a non-metal or metalloid to those atoms.", "The remaining notes are on the crystal's structure and ground state.", "The gap of a halide in r²SCAN is typically 25 to 35% too narrow, by our tests."], "structure": {"cell": {"a": 7.05, "c": 5.285}, "sites": [["Zn", "2b", "1/3", "2/3", 0], ["Zn", "6c", 0.1838, 0.8162, 0.479], ["O", "2b", "1/3", "2/3", 0.3518], ["F", "6c", 0.1269, 0.8731, 0.0888], ["F", "6c", 0.4586, 0.5414, 0.7628]], "relaxed_in": "r²SCAN", "starting_structure": "a guess, made by putting other elements into another crystal's structure, and relaxing or resizing it with learned potentials"}, "values": {"mean_charges_e": {"Zn": 1.48, "O": -1.2, "F": -0.78}, "mean_basin_volumes_Å3": {"Zn": 8.9, "O": 10.0, "F": 11.4}}, "ground_state": {"method": "r²SCAN", "program": "our DFT code", "energy_above_hull_meV_per_atom": 94, "magnetic_order": "none"}, "notes_on_the_results": {"notes": ["The remaining notes are on the crystal's structure and ground state.", "Another structure of this formula, one built by analogy with a form of Cd₄OF₆, in space group P4_2/nmc, lies 53 meV per atom below the crystal."]}, "run_times": {"this_property": ["Our DFT code, r²SCAN single point with Bader charges (22 atoms, 189 k-points): 29 s on 4 vCPUs (AMD EPYC)."]}}